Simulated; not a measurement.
{"formula": "Sr8Ni", "space_group": "Fm-3m", "property": "orbital make-up of the electronic states", "method": {"name": "r²SCAN, with Löwdin's projections of the states", "program": "our DFT code", "known_error": "In our tests on 61 crystals, our DFT code and VASP agreed within 0.05 eV on a centre and 1 point on a share nine times in ten, but another choice of orbitals often changes a share by 10 to 60% of itself, and typically moves a centre by 0.1 eV, or by 0.3 for an early metal's d and 0.7 for a metal's p."}, "notes": ["Our DFT code projects the states on free atoms' orbitals, made orthogonal by Löwdin's method, and our own script averages over energy, so counts and shares are approximate.", "The remaining notes are on the crystal's structure and ground state.", "r²SCAN can give a metal moments that are too large, or that the real one lacks, and can choose the wrong order."], "caution": "Some of these results are doubtful; see the notes after them.", "structure": {"cell": {"a": 12.17}, "sites": [["Sr", "8c", 0.25, 0.25, 0.25], ["Sr", "24e", 0.2431, 0, 0], ["Ni", "4a", 0, 0, 0]], "relaxed_in": "r²SCAN", "starting_structure": "a guess, made by putting other elements into another crystal's structure, and relaxing or resizing it with learned potentials"}, "values": {"filled_shells": null, "shares_at_the_fermi_level_percent": null}, "ground_state": {"method": "r²SCAN", "program": "our DFT code", "energy_above_hull_meV_per_atom": 12, "magnetic_order": "ferromagnetic", "kind_of_order_is_decided_in_this_method": false}, "notes_on_the_results": {"notes": ["A run for this analysis departs from the ground state's: a moment differs by 1.02 μB. So one of the two isn't converged, or they are in different states. For that reason its figures, which follow, don't count as the crystal's values. Filled states per atom, of the shells that this analysis covers, with their centre, and in brackets their mean energies around the 10% and the 90% mark: Ni 3d, 9.2 electrons at −1.49 eV (−1.58 to −1.34). Energies are from the Fermi level, and states are counted down to −12 eV. A shell may have gaps between its marks, and a little weight in a distant band can pull either one far out.", "A run for this analysis departs from the ground state's: a moment differs by 1.02 μB. So one of the two isn't converged, or they are in different states. For that reason its figures, which follow, don't count as the crystal's values. States at the Fermi level, per eV and per atom of each element: Sr 4d 0.527 and Ni 3d 0.068. So the states there are 74% Sr 4d, 1% Ni 3d and 25% in other orbitals. The d shell of Sr is wide enough to take in part of its neighbours' states, so its share can be too high. All the states, of both spins, per eV and atom: 0.634 at the Fermi level. Below it they average 0.738 over 0.3 eV and 1.061 over 1.5 eV, and above it 1.139 and 1.563. Within 1.5 eV of the Fermi level, and averaged over about 0.1 eV, that density is highest (5.36) at the lower end of that range. It is lowest (0.62) at −0.80 eV.", "The remaining notes are on the crystal's structure and ground state.", "The magnetic order is undecided, since a rougher run with opposed spins, which are slight within the atomic spheres, ended near or below parallel spins and wasn't followed up."]}, "run_times": {"this_property": ["Our DFT code, r²SCAN single point with density of states, 8 runs (9 atoms, 10×10×10 k-mesh for the density of states, spin-polarised): from 44 s (5×5×5 k-mesh) to 6.1 min (8×8×8 k-mesh) on 16 vCPUs (AMD EPYC), summing to 18 min.", "Of these, the runs added for the analysis of the shells (methods run: r²SCAN) used 2.4 vCPU-hours.", "Of these, the runs added for the analysis of the Fermi level (methods run: r²SCAN) used 2.4 vCPU-hours.", "A calculation may also rest on runs that weren't added for it."]}}